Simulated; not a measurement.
{"formula": "Mg4B6O13", "space_group": "I-43m", "property": "surface energy and band edges", "of": {"face": "(3 1 0)", "terminations": ["O, with O at 0.12 Å, B (out of MgB2O) at 0.33 Å and MgO at 0.65 Å beneath it as cut", "MgBO (out of MgB2O), with 3 O at 0.66 Å beneath it as cut"]}, "method": {"name": "r²SCAN on a slab", "program": "dft"}, "notes": ["The cut isn't flat, but goes round some atoms.", "The slab's two sides differ, so its energy and stress are their means, and any pair of numbers is in the order of the terminations.", "The slab is bare and stoichiometric. A learned potential (PET-OMat) chose its cut.", "The remaining notes are on the crystal's structure and ground state.", "The gap in r²SCAN is typically 20 to 30% too narrow, by our tests."], "caution": "Some of these results are doubtful; see the notes after them.", "structure": {"cell": {"a": 7.48}, "sites": [["Mg", "8c", 0.1552, 0.1552, 0.1552], ["B", "12d", 0.25, 0.5, 0], ["O", "2a", 0, 0, 0], ["O", "24g", 0.1408, 0.1408, 0.4164]], "relaxed_in": "r²SCAN", "starting_structure": "a guess, made by putting other elements into another crystal's structure, and relaxing or resizing it with learned potentials", "slab": {"atoms": 184, "thickness_A": 18.9, "surface_cell": {"a": 7.48, "b": 12.4, "gamma": 107.5}}}, "values": {"mean_surface_energy_J_per_m2": null, "ionisation_energy_eV": null, "electron_affinity_eV": null}, "ground_state": {"method": "r²SCAN", "program": "dft", "energy_above_hull_meV_per_atom": 19, "magnetic_order": "none"}, "notes_on_the_results": {"notes": ["As cut, the slab has an electric field inside, from a polar cut or from charge that passes between its sides, and it wasn't relaxed. Another termination of this face needn't have one. Such a field tilts a slab's levels, and makes its energy depend on its thickness. So its figures are unreliable, and none is given as a value.", "The cut breaks 6.8 B–O (1.47 Å) and 6.8 Mg–O (1.96 to 2.01 Å) bonds per nm², for the two new faces together."], "on_the_method": {"known_error": "None applies, since it gives no value."}}, "run_times": {"this_property": ["The learned potential PET-OMat, first guess at the structure, which DFT may not use (23 atoms): 14 s on 4 vCPUs (AMD EPYC).", "The learned potential PET-OMat, screening and relaxations of candidate slabs, 5 runs: from 89 s (at most 128 atoms, 1 face) to 6.8 min (at most 128 atoms, 5 faces) on 16 vCPUs, summing to 16 min.", "r²SCAN relaxation in a fixed cell, 4 runs (9 k-points, cell with vacuum): from 19 s (46 atoms, 7 steps) to 1.9 min (115 atoms, 8 steps) on 16 vCPUs, summing to 3.5 min.", "r²SCAN single point, 15 runs: from 16 s (69 atoms, 9 k-points, cell with vacuum) to 8.0 min (184 atoms, 40 k-points, cell with vacuum) on 16 vCPUs (AMD EPYC), summing to 34 min.", "r²SCAN single point, 5 runs: from 12 s (23 atoms, 64 k-points) to 55 s (23 atoms, 66 k-points) on 4 vCPUs, summing to 2.0 min.", "r²SCAN single point with band energies, 2 runs (cell with vacuum): 39 s (69 atoms, 16 k-points, bands at 20 k-points) and 83 s (115 atoms, 9 k-points, bands at 16 k-points) on 16 vCPUs (AMD EPYC).", "r²SCAN single point with band energies, 2 runs (23 atoms, bands at 1 k-point): 5 s (3×3×3 k-mesh) and 6 s (32 k-points) on 4 vCPUs (AMD EPYC).", "HSE06 single point with band energies (23 atoms, 3×3×3 k-mesh, bands at 1 k-point): 11 s on 16 vCPUs (AMD EPYC).", "HSE06 single point (46 atoms, 4 k-points, cell with vacuum): 27 s on 16 vCPUs (AMD EPYC).", "Together these used 15 vCPU-hours.", "These runs were for 6 cuts of its faces together."]}}